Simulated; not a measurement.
{"series": "Ordered monolayers: R–PO(OH)₂ → RPO₃H* + ½ H₂; bare Ir(111); 3.14 molecules per nm²", "what_changes": "the tail", "about": "These values are gathered from the members' own records, and the series may have further members that aren't given here. A pair of members is compared in the methods that have both. The methods disagree on it if two put it in opposite orders, each by more than any stated margin, and it's otherwise too close to tell if one is within that margin. Signs are counted likewise. A percentage is null where the mean size is within the margin. Agreement between methods doesn't show that they're right.", "quantities": [{"quantity": "the energy of the equation, per molecule, in eV"}, {"quantity": "the change of work function, in eV", "methods_and_checks": ["Plane-wave PAW DFT in VASP 6.6.1, at 0 K with no vibrations. rev-vdW-DF2 relaxed the structures, and r²SCAN+rVV10, optB88-vdW and BEEF-vdW are single points on those. These calculations missed our marks against measured monolayers, as their changes of work function are off by 69 to 87%, mostly too negative, and their energies are unchecked. A second, harder search of 55 random layers found a packing over 0.1 eV lower for 3 of them, by up to 0.3 eV (16%). It moved their changes of work function, which depend strongly on the packing, by about 0.14 eV (12%) on average, and by up to 1.6 eV."], "members": [{"member": "R = 1H,1H,2H,2H-perfluorohexyl", "rev-vdW-DF2": -0.35, "r²SCAN+rVV10": -0.31, "optB88-vdW": -0.29, "BEEF-vdW": -0.18}, {"member": "R = pentafluorophenyl", "rev-vdW-DF2": -0.91, "r²SCAN+rVV10": -0.93, "optB88-vdW": -0.84, "BEEF-vdW": -0.7}, {"member": "R = 1H,1H,2H,2H-perfluorodecyl", "rev-vdW-DF2": -0.33, "r²SCAN+rVV10": -0.28, "optB88-vdW": -0.28, "BEEF-vdW": -0.16}, {"member": "R = 12,12,12-trifluorododecyl", "rev-vdW-DF2": -1.27, "r²SCAN+rVV10": -1.23, "optB88-vdW": -1.23, "BEEF-vdW": -1.12}], "agreement": {"margin": 0.3, "all methods": {"on_each_member's_sign": {"agree": 2, "disagree": 0, "too_close_to_tell": 2}, "on_each_pair's_order": {"agree": 4, "disagree": 0, "too_close_to_tell": 2}}, "r²SCAN+rVV10 against rev-vdW-DF2": {"on_each_member's_sign": {"agree": 3, "disagree": 0, "too_close_to_tell": 1}, "on_each_pair's_order": {"agree": 4, "disagree": 0, "too_close_to_tell": 2}, "mean_difference": 0.0275, "mean_absolute_difference_as_percent_of_the_mean_size": 5.2, "mean_absolute_difference_in_changes_between_members_as_percent_of_their_mean_size": 6.2}, "optB88-vdW against rev-vdW-DF2": {"on_each_member's_sign": {"agree": 2, "disagree": 0, "too_close_to_tell": 2}, "on_each_pair's_order": {"agree": 5, "disagree": 0, "too_close_to_tell": 1}, "mean_difference": 0.055, "mean_absolute_difference_as_percent_of_the_mean_size": 7.7, "mean_absolute_difference_in_changes_between_members_as_percent_of_their_mean_size": 3.0}, "BEEF-vdW against rev-vdW-DF2": {"on_each_member's_sign": {"agree": 2, "disagree": 0, "too_close_to_tell": 2}, "on_each_pair's_order": {"agree": 5, "disagree": 0, "too_close_to_tell": 1}, "mean_difference": 0.175, "mean_absolute_difference_as_percent_of_the_mean_size": 24.5, "mean_absolute_difference_in_changes_between_members_as_percent_of_their_mean_size": 5.3}}}]}